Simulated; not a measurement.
{"series": "Adsorption of fluorinating gases on Si(110), with one H on each top Si atom", "what_changes": "the gas", "about": "These values are gathered from the members' own records, and the series may have further members that aren't given here. A pair of members is compared in the methods that have both. The methods disagree on it if two put it in opposite orders, each by more than any stated margin, and it's otherwise too close to tell if one is within that margin. Signs are counted likewise. A percentage is null where the mean size is within the margin. Agreement between methods doesn't show that they're right.", "quantities": [{"quantity": "adsorption energy, in eV", "methods_and_checks": ["Plane-wave PAW DFT, with one adsorbate in a periodic slab's cell. A learned potential proposed the poses, r²SCAN+rVV10 relaxed the best, and the other functionals took its lowest structure, which they relaxed again on metals and left as it was elsewhere, so another form may be lower in them. Each value is for the lowest structure found in which the adsorbate stays whole, counted from the clean slab and the free adsorbate, and is negative for binding. A member that reacted in every start, or in effect in its lowest structure, is missing. Reactions weren't searched for and no barrier was calculated, so a member with no remark on a lower product may be only metastable too. Members can also differ in their cell, as each one's coverage shows, and unlike surfaces in their slab's thickness and in how fully they're ended."], "members": [{"member": "HF", "note": "0.8 per nm²; no bond to the surface; its class is unchecked against measurements", "r²SCAN+rVV10": -0.15, "rev-vdW-DF2": -0.13, "RPBE-D3": -0.12, "HSE06-D3": -0.13, "ωB97M-V": -0.12}, {"member": "NF3", "note": "0.8 per nm²; no bond to the surface; the search also met a lower product of a reaction, at -3.30 eV in r²SCAN+rVV10; its class is unchecked against measurements", "r²SCAN+rVV10": -0.15, "rev-vdW-DF2": -0.13, "RPBE-D3": -0.08, "HSE06-D3": -0.11, "ωB97M-V": -0.16}, {"member": "SF6", "note": "0.8 per nm²; no bond to the surface; its class is unchecked against measurements", "r²SCAN+rVV10": -0.18, "rev-vdW-DF2": -0.15, "RPBE-D3": -0.14, "HSE06-D3": -0.18, "ωB97M-V": -0.19}, {"member": "ClF3", "note": "0.8 per nm²; Cl partly bonded to the surface's H at 2.01 Å; the search also met a lower product of a reaction, at -10.94 eV in r²SCAN+rVV10; its class is unchecked against measurements", "r²SCAN+rVV10": -0.36, "rev-vdW-DF2": -0.41, "RPBE-D3": -0.33, "HSE06-D3": -0.21, "ωB97M-V": -0.07}, {"member": "XeF2", "note": "0.8 per nm²; no bond to the surface; the search also met a lower product of a reaction, at -6.35 eV in r²SCAN+rVV10; its class is unchecked against measurements", "r²SCAN+rVV10": -0.23, "rev-vdW-DF2": -0.2, "RPBE-D3": -0.19, "HSE06-D3": -0.25, "ωB97M-V": -0.25}], "agreement": {"margin": 0.05, "all methods": {"on_each_member's_sign": {"agree": 5, "disagree": 0}, "on_each_pair's_order": {"agree": 2, "disagree": 3, "too_close_to_tell": 5}}, "rev-vdW-DF2 against r²SCAN+rVV10": {"on_each_member's_sign": {"agree": 5, "disagree": 0}, "on_each_pair's_order": {"agree": 6, "disagree": 0, "too_close_to_tell": 4}, "mean_difference": 0.01, "mean_absolute_difference_as_percent_of_the_mean_size": 14.0, "mean_absolute_difference_in_changes_between_members_as_percent_of_their_mean_size": 34.0}, "RPBE-D3 against r²SCAN+rVV10": {"on_each_member's_sign": {"agree": 5, "disagree": 0}, "on_each_pair's_order": {"agree": 6, "disagree": 0, "too_close_to_tell": 4}, "mean_difference": 0.042, "mean_absolute_difference_as_percent_of_the_mean_size": 19.6, "mean_absolute_difference_in_changes_between_members_as_percent_of_their_mean_size": 18.0}, "HSE06-D3 against r²SCAN+rVV10": {"on_each_member's_sign": {"agree": 5, "disagree": 0}, "on_each_pair's_order": {"agree": 4, "disagree": 0, "too_close_to_tell": 6}, "mean_difference": 0.038, "mean_absolute_difference_as_percent_of_the_mean_size": 21.5, "mean_absolute_difference_in_changes_between_members_as_percent_of_their_mean_size": 76.0}, "ωB97M-V against r²SCAN+rVV10": {"on_each_member's_sign": {"agree": 5, "disagree": 0}, "on_each_pair's_order": {"agree": 2, "disagree": 3, "too_close_to_tell": 5}, "mean_difference": 0.056, "mean_absolute_difference_as_percent_of_the_mean_size": 33.6, "mean_absolute_difference_in_changes_between_members_as_percent_of_their_mean_size": 132.0}}}]}